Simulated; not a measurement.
{"formula": "ZrH2S", "space_group": "R3m", "property": "band gap", "method": {"name": "HSE06, without phonons or spin–orbit coupling, but for the values that name the coupling", "program": "dft", "known_error": "In our tests on 27 semiconductors to which it gave under 1 eV, HSE06 missed the measured gap by 0.2 eV on average."}, "notes": ["HSE06's band edges were sought on its k-mesh, at points where the ground state's bands lie at or near their edges, and where its own levels pointed to a narrower gap. So a place that symmetry doesn't fix is usually taken from those bands, and is only rough.", "Coordinates of k are in the reciprocal axes of the conventional cell."], "values": {"band_gap_eV": 0.77, "gap_type": "indirect", "valence_top_at": "zone-boundary point k = (0, 0, 1.5)", "conduction_bottom_at": "near k = (0.09, 0, 0.58)", "least_direct_gap_eV": 0.96, "least_direct_gap_at": "Γ", "band_gap_with_spin_orbit_eV": 0.75}, "structure": {"cell": {"a": 3.459, "c": 13.136}, "sites": [["Zr", "3a", 0, 0, 0], ["H", "3a", 0, 0, 0.3092], ["H", "3a", 0, 0, 0.607], ["S", "3a", 0, 0, 0.7952]], "relaxed_in": "r²SCAN", "starting_structure": "a guess, made by putting other elements into another crystal's structure, and relaxing or resizing it with learned potentials"}, "ground_state": {"method": "r²SCAN", "program": "dft", "energy_above_hull_meV_per_atom": 0, "band_gap_eV": 0.46, "magnetic_order": "none"}, "notes_on_the_results": {"notes": ["The gap with spin–orbit coupling is HSE06's, less the 0.02 eV that the coupling takes from the gap in r²SCAN on this structure."]}, "run_times": {"this_property": ["HSE06 single point with band energies (4 atoms, 320 k-points, bands at 3 k-points): 10 s on 16 vCPUs (AMD EPYC).", "r²SCAN+SOC single point with band energies (4 atoms, 320 k-points, with a search for the band edges over many further k-points): 10 s on 4 vCPUs (Intel Xeon).", "Together these used 3.3 vCPU-minutes.", "Of these, the runs added for a study of the band edges with spin–orbit coupling (methods run: r²SCAN+SOC) used 40 vCPU-seconds.", "A calculation may also rest on runs that weren't added for it."]}}